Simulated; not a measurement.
{"material": "P6₃/mmc InSe(0001) on Fm-3m GeTe(111)", "family": "junctions of semiconductors and insulators", "design": {"substrate": "GeTe Fm-3m", "film": "InSe", "fit": 1}, "method": "One abrupt interface between two stoichiometric slabs in vacuum, at 0 K, with the film strained to the substrate. Indices are on the axes of each space group's standard setting. Each crystal was relaxed beforehand in r²SCAN+rVV10 in VASP. The learned potential PET-MAD ranked its faces and endings, and with D3 chose the arrangement, and but for magnetic metals and some other magnets set the film's thinning and inner displacements and each slab's far face, which DFT holds as they are. r²SCAN+rVV10 in our DFT code (PAW, 480 eV, dipole correction) relaxed up to 6 Å on each side of the interface, and the same atoms of each slab alone, for up to three pairs of endings. The values are those of the pair with the highest work of separation less the cost of its two cuts, which is the potential's less what the bare slabs gain in DFT. Band edges are those of the unstrained bulk crystals in HSE06, plus any spin–orbit shift from r²SCAN in VASP, lined up by the atoms' potentials in each slab's middle, and followed to the interface along any field there.", "check_against_measurements": {"summary": "The valence offsets were compared with published measurements on 103 pairs, whatever face was measured, and the conduction offsets on 40, many of them derived from measured gaps. They were 0.91 and 0.93 eV off (root mean square). Half of the valence offsets were within 0.38 eV, but 19 missed by over 1 eV, and the worst by 3.9 eV. Sorted afterwards, those with a face that is said to be made neutral by a partly filled plane, or with a warning of a field, did no better than predicting no change, and those with a gap of over 6 eV were about 1.2 eV off. The work and the dipole are unchecked. About a fifth of the library was added after this comparison: most of its magnets, ordered alloys and semimetals, every crystal of over 24 atoms, and those with Pr, Nd or a noble gas.", "properties": {"valence offset": {"bar": "missed, with a mean error in a change of 0.92 eV, against a bar of 0.35 and 1.76 for predicting no change", "least_change_taken_as_resolved": "0.95 eV"}, "conduction offset": {"bar": "missed, with a mean error in a change of 0.70 eV, against a bar of 0.35 and 1.42 for predicting no change", "least_change_taken_as_resolved": "0.95 eV"}}}, "known_limit": "Our DFT code often warns that a k-mesh, which is shifted off Γ, lacks the crystal's symmetry. For 107 bulk crystals with that warning, the HSE06 gaps were within 0.1 eV of VASP's. Its effect on the slabs is untested.", "warnings": ["Spin–orbit coupling may close or invert GeTe's gap, which these edges don't allow for, so they may be out by a few tenths of an eV.", "Nothing tests how far the two crystals would react in time, or whether this interface could be grown. Other faces, endings or oxygen contents can give very different values."], "caution": "Some of these results are doubtful; see the notes after them.", "substrate": {"formula": "GeTe", "space_group": "Fm-3m", "lattice_lengths_A": [5.945, 5.945, 5.945], "face": "(111)", "cells_in_the_ending": 2, "outer_planes_before_relaxing": "Ge, Te₂ at 1.7 Å", "on_the_relaxed_bare_face": "each element's outermost atom lies at a depth of 0.0 Å for Ge and 1.3 Å for Te", "hse06_gap_eV": 0.28, "r2scan_rvv10_gap_without_spin_orbit_coupling_eV": 0.12, "spin_orbit_coupling_included": true, "bare_ionisation_energy_eV": 4.45, "bare_electron_affinity_eV": 4.17}, "film": {"formula": "InSe", "space_group": "P6_3/mmc", "lattice_lengths_A": [4.026, 4.026, 16.911], "face": "(0001)", "cells_in_the_ending": 1, "outer_planes_before_relaxing": "Se, In at 1.3 Å", "on_the_relaxed_bare_face": "each element's outermost atom lies at a depth of 0.0 Å for Se and 1.2 Å for In", "note": "The lattice lengths are the unstrained crystal's, and the bare levels the strained film's.", "hse06_gap_eV": 1.12, "r2scan_rvv10_gap_without_spin_orbit_coupling_eV": 0.81, "spin_orbit_coupling_included": true, "bare_ionisation_energy_eV": 5.74, "bare_electron_affinity_eV": 4.62}, "fit": "2 cells of InSe(0001) on 2 of GeTe(111), with [11-20] along [10-1], in 30.6 Å² and 52 atoms; the film is strained by +4.4% and +4.4% in the plane and −3.0% along its normal", "values": {"valence_offset_eV": -1.17, "conduction_offset_eV": -0.33, "work_of_separation_J_per_m2": 0.36, "shortest_distance_across_A": 3.29, "interface_dipole_eV": 0.12, "alignment": "a broken gap (type III), with the lower conduction edge in InSe and the higher valence edge in GeTe"}, "standard_errors": {"valence_offset_eV": 0.2, "conduction_offset_eV": 0.2, "interface_dipole_eV": 0.2}, "definitions": {"valence_offset_eV": "The film's valence edge less the substrate's.", "conduction_offset_eV": "The film's conduction edge less the substrate's.", "work_of_separation_J_per_m2": "The energy to part the interface into two relaxed slabs, with the film still strained.", "shortest_distance_across_A": "The shortest distance between an atom of the substrate and one of the film.", "interface_dipole_eV": "How far joining raises the film's levels against the substrate's, from where a common vacuum level puts them.", "standard_errors": "Rough allowances for tied endings, a field in a slab, charge in r²SCAN's bands or a semimetal's gap on the k-mesh. They aren't statistical, and leave out the method's own error."}, "search": ["the learned potential PET-MAD, with D3's dispersion, relaxed 32 placings, and has a work of separation of 0.42 J/m² for this one", "GeTe(111) is made neutral by a partly filled outer plane, and ends, before relaxing and in 2 cells of its face, in Ge, Te₂ at 1.7 Å", "InSe ends, before relaxing and in one cell of its face, in Se, In at 1.3 Å"], "other_endings": [], "bonding": "shortest distance across 3.29 Å (Se–Ge, the film's atom first); contacts within 1.17 times their covalent radii and 0.7 Å of both atoms' shortest: none", "structure": {"cell_A": [[4.204, 0.0, 0.0], [0.0, 7.281, 0.0], [0.0, 0.0, 60.48]], "symbols": "Ge Te Te Ge Ge Te Te Ge Ge Te Te Ge Ge Te Te Ge Ge Te Te Ge Ge Te Te Ge Ge Te Te Ge Se In In Se Se In In Se Se In In Se Se In In Se Se In In Se Se In In Se", "substrate_atoms": 28, "positions_from_the_learned_potential_A": [[2.12, 6.06, 6.59], [0.01, 4.82, 7.96], [2.11, 1.15, 7.98], [0.01, 0.04, 9.52], [2.11, 3.71, 10.04], [2.1, 6.01, 11.59], [0.0, 2.41, 11.5], [2.1, 1.21, 13.27], [4.2, 4.85, 13.27], [0.0, 7.28, 14.98], [2.1, 3.64, 14.98], [0.0, 2.43, 16.7], [2.1, 6.07, 16.7], [2.1, 1.21, 18.42], [4.2, 4.85, 18.42], [2.1, 3.64, 20.13], [0.0, 7.28, 20.13], [0.0, 2.43, 21.85], [2.1, 6.07, 21.85], [0.0, 4.85, 23.56], [2.1, 1.21, 23.56], [2.1, 3.69, 25.23], [4.2, 0.01, 25.29], [2.11, 6.0, 26.8], [4.2, 2.38, 27.29], [4.19, 4.91, 28.78], [2.09, 1.25, 28.81], [2.1, 3.65, 30.15], [4.19, 2.54, 53.89], [2.09, 1.33, 52.72], [2.08, 1.32, 49.92], [4.19, 2.54, 48.75], [2.09, 1.32, 45.68], [4.19, 2.53, 44.52], [4.19, 2.54, 41.72], [2.09, 1.33, 40.55], [4.19, 2.54, 37.48], [2.08, 1.32, 36.33], [2.09, 1.3, 33.52], [4.19, 2.54, 32.35], [2.09, 6.18, 53.89], [4.19, 4.97, 52.72], [4.19, 4.96, 49.92], [2.08, 6.18, 48.75], [4.19, 4.96, 45.68], [2.09, 6.17, 44.52], [2.09, 6.18, 41.72], [4.19, 4.97, 40.55], [2.08, 6.18, 37.48], [4.19, 4.97, 36.32], [4.19, 5.0, 33.52], [2.09, 6.18, 32.31]], "relaxed_positions_A": [[2.12, 6.06, 6.59], [0.01, 4.82, 7.96], [2.11, 1.15, 7.98], [0.01, 0.04, 9.52], [2.11, 3.71, 10.04], [2.1, 6.01, 11.59], [0.0, 2.41, 11.5], [2.1, 1.21, 13.27], [4.2, 4.85, 13.27], [0.0, 7.28, 14.98], [2.1, 3.64, 14.98], [0.0, 2.43, 16.7], [2.1, 6.07, 16.7], [2.1, 1.21, 18.42], [4.2, 4.85, 18.42], [2.1, 3.64, 20.13], [0.0, 7.28, 20.13], [0.0, 2.43, 21.85], [2.1, 6.07, 21.85], [0.0, 4.85, 23.56], [2.1, 1.21, 23.56], [2.1, 3.68, 25.26], [4.2, 0.05, 25.29], [2.1, 6.03, 26.76], [4.2, 2.39, 27.25], [4.2, 4.94, 28.75], [2.1, 1.26, 28.8], [2.1, 3.65, 30.06], [4.2, 2.53, 53.85], [2.1, 1.32, 52.68], [2.09, 1.31, 49.88], [4.19, 2.53, 48.71], [2.09, 1.31, 45.64], [4.19, 2.52, 44.48], [4.19, 2.53, 41.68], [2.09, 1.32, 40.51], [4.19, 2.53, 37.44], [2.09, 1.32, 36.28], [2.09, 1.3, 33.49], [4.19, 2.53, 32.33], [2.1, 6.17, 53.85], [4.2, 4.96, 52.68], [4.19, 4.95, 49.88], [2.09, 6.17, 48.71], [4.19, 4.95, 45.64], [2.09, 6.16, 44.48], [2.09, 6.17, 41.68], [4.19, 4.96, 40.51], [2.09, 6.17, 37.44], [4.19, 4.96, 36.28], [4.19, 4.97, 33.48], [2.09, 6.17, 32.29]], "largest_force_eV_per_A": 0.018}, "notes_on_the_results": {"warnings": ["GeTe's bare levels, and so the dipole, are those of its partly filled plane, and may be far from a real surface's. So may the line-up, where the crystals hardly bond.", "In r²SCAN's narrower gaps the two crystals' bands overlap, so charge that passes between them may make the offsets too small."]}, "run_times": ["structure search with the learned potential PET-MAD and D3 (52 atoms): 72 s on 16 vCPUs (AMD EPYC).", "r²SCAN+rVV10 potentials and edges of a bulk crystal in our DFT code, 2 runs (2 to 8 atoms): 3 to 8 s each on 16 vCPUs (AMD EPYC, Intel Xeon).", "HSE06 band edges of a bulk crystal in our DFT code, 2 runs (2 to 8 atoms): 5 to 14 s each on 16 vCPUs (AMD EPYC, Intel Xeon).", "r²SCAN+rVV10 relaxation of a slab in our DFT code, 3 runs (24 to 52 atoms): 33 to 153 s each on 16 vCPUs (AMD EPYC, Intel Xeon).", "r²SCAN+rVV10 single point of a slab in our DFT code, 3 runs (24 to 52 atoms): 28 to 93 s each on 16 vCPUs (AMD EPYC, Intel Xeon)."]}